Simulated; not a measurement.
{"formula": "ReClF3", "space_group": "P-1", "property": "effective masses", "method": {"name": "r²SCAN+rVV10 without spin–orbit coupling or phonons, as the bare bands' conductivity masses, averaged over each edge's carriers at 300 K", "program": "The DFT code and BoltzTraP2 26.3.1"}, "notes": ["A carrier's mass is the harmonic mean over directions.", "The distance to the next band is the least at one k-point, among the states within 0.1 eV of the edge.", "A density-of-states mass gives the effective density of states at 300 K, and can lie under the conductivity mass where a band isn't parabolic.", "Spin–orbit coupling on its heavy atoms can change the masses markedly.", "Values are capped at 50 mₑ. A heavier mass is only rough, and the interpolation's noise can make it far too light.", "Coordinates of k are in the reciprocal axes of the conventional cell.", "The remaining notes are on the crystal's structure and ground state.", "The gap of a halide in r²SCAN+rVV10 is typically 25 to 35% too narrow, by our tests."], "caution": "Some of these results are doubtful; see the notes after them.", "values": {"electron_mass_mₑ": 6.9, "electron_masses_by_direction_mₑ": {"along c": 2.4, "at 15° from [110]": "over 50", "at 11° from [1−10]": "over 50"}, "electron_density_of_states_mass_mₑ": 15, "effective_density_of_conduction_states_at_300_K_per_cm3": 1.5e+21, "conduction_bottom_at": "near k = (0.18, 0.1, −0.03)", "distance_to_the_next_conduction_band_eV": 0.55, "hole_mass_mₑ": 22, "hole_masses_by_direction_mₑ": {"at 13° from the normal to the bc plane": 12, "at 23° from b": 25, "at 21° from [011]": "over 50"}, "hole_density_of_states_mass_mₑ": 18, "effective_density_of_valence_states_at_300_K_per_cm3": 1.9e+21, "valence_top_at": "zone-boundary point k = (0.5, 0.5, −0.5)", "distance_to_the_next_valence_band_eV": 0.1}, "structure": {"cell": {"a": 5.504, "b": 5.347, "c": 5.943, "alpha": 94.33, "beta": 103.42, "gamma": 89.03}, "sites": [["Re", "2i", 0.2031, 0.0485, 0.0707], ["Cl", "2i", 0.1767, 0.2616, 0.3961], ["F", "2i", 0.21, 0.3329, 0.9123], ["F", "2i", 0.3003, 0.7571, 0.2171], ["F", "2i", 0.3461, 0.8868, 0.8284]], "relaxed_in": "r²SCAN+rVV10", "starting_structure": "a guess, made by putting other elements into another crystal's structure, and relaxing or resizing it with learned potentials"}, "ground_state": {"method": "r²SCAN+rVV10", "program": "dft", "energy_above_hull_meV_per_atom": 1, "magnetic_order": "none"}, "notes_on_the_results": {"notes": ["Electrons, whose edge lies at a point near k = (0.18, 0.1, −0.03): 2.42 mₑ along c, 65 at 15° from [110] and 130 at 11° from [1−10], with a harmonic mean of 6.88. Their density-of-states mass, with all bands and valleys, is 15.3 mₑ. At the edge's own wavevector, the next band lies 0.66 eV higher. Among the states within 0.1 eV of the edge, that vertical distance falls to about 0.55 eV.", "Holes, whose edge lies at the zone-boundary point k = (0.5, 0.5, −0.5): 12.4 mₑ at 13° from the normal to the bc plane, 25.0 at 23° from b and 62 at 21° from [011], with a harmonic mean of 21.9. Their density-of-states mass, with all bands and valleys, is 17.7 mₑ. At the edge's own wavevector, the next band lies 0.19 eV lower. Among the states within 0.1 eV of the edge, that vertical distance falls to about 0.10 eV.", "HSE06 puts the conduction bottom at zone-boundary point k = (0.5, 0, 0), so the electrons' masses may differ from these.", "The remaining notes are on the crystal's structure and ground state.", "The crystal's relaxation moved far from the starting structure."], "on_the_method": {"known_error": "We have no test on bands as narrow as its electrons' and holes', whose masses depend strongly on the functional, and whose real carriers often hop as small polarons."}}, "run_times": {"this_property": ["r²SCAN+rVV10 single point with band energies, 4 runs (10 atoms, 60 k-points): from 9 s to 26 s (both of those: bands at 320 k-points) on 16 vCPUs, summing to 59 s.", "r²SCAN+rVV10 single point with band energies (10 atoms, 60 k-points, bands at 1 k-point): 20 s on 4 vCPUs (Intel Xeon).", "BoltzTraP2, band interpolation and Boltzmann transport (10 atoms, 3 bands, 425 irreducible k-points): 4 s on 4 vCPUs (AMD EPYC).", "Together these used 17 vCPU-minutes."]}}